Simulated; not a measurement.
{"material": "Fm-3m Pt(100) on I2₁3 Hg₃S₂Cl₂(100)", "family": "metals on semiconductors and insulators", "design": {"substrate": "Hg3S2Cl2", "film": "Pt", "fit": 1}, "method": "One abrupt interface between two stoichiometric slabs in vacuum, at 0 K, with the film strained to the substrate. Indices are on the axes of each space group's standard setting. Each crystal was relaxed beforehand in r²SCAN+rVV10 in VASP. The learned potential PET-MAD ranked its faces and endings, and with D3 chose the arrangement, and but for magnetic metals and some other magnets set the film's thinning and inner displacements and each slab's far face, which DFT holds as they are. r²SCAN+rVV10 in our DFT code (PAW, 480 eV, dipole correction) relaxed up to 6 Å on each side of the interface, and the same atoms of each slab alone, for up to three pairs of endings. The values are those of the pair with the highest work of separation less the cost of its two cuts, which is the potential's less what the bare slabs gain in DFT. Band edges are those of the unstrained bulk crystals in HSE06, plus any spin–orbit shift from r²SCAN in VASP, lined up by the atoms' potentials in each slab's middle, and followed to the interface along any field there.", "check_against_measurements": {"summary": "The barriers were compared with published measurements on 249 pairs, whatever face was measured and with a pair's two barriers related by its measured gap, and were 0.45 eV off for electrons and 0.53 for holes (root mean square), with the largest misses on wide gaps. Their differences between two substrates under one metal beat predicting none, though for electrons only narrowly without the gaps of over 5 eV, but those between two metals on one substrate didn't: they were 0.44 eV off against 0.38, though 70% of those measured at 0.2 eV or more had the right sign. The works were compared with those of 62 pairs, mostly from liquid drops on ceramics or glass and then raised by 28% (the median by which the solid metals' calculated surface energies exceed their liquids' measured surface tensions), and were 0.76 J/m² too high on average, most of all on nitrides, SiC and diamond, and their differences were worse than predicting none (1.04 against 0.54 J/m²). The dipole is unchecked. Where two metals' barriers were calculated to differ by 0.65 eV or more, the measured difference was typically a third of that, so a ranking of metals is the calculation's, and may not hold in real contacts. The 25 electron barriers that were calculated at 0.6 eV or less, with 1.5 eV or more for holes, were 0.5 eV too low on average. About a fifth of the library was added after this comparison: most of its magnets, ordered alloys and semimetals, every crystal of over 24 atoms, and those with Pr, Nd or a noble gas. Eleven electron barriers with those metals, seven of them Cr's, were then 0.77 eV off, or 0.43 without Cr on BN, which was 2.2 eV too low. Three more were stopped unfinished.", "properties": {"electron barrier": {"bar": "missed, with an error in a change of substrate of 0.63 eV, against a bar of 0.40 and 1.31 for predicting no change", "least_change_taken_as_resolved": "0.65 eV"}, "hole barrier": {"bar": "missed, with an error in a change of substrate of 0.80 eV, against a bar of 0.40 and 1.71 for predicting no change", "least_change_taken_as_resolved": "0.8 eV"}}, "failed": {"a barrier's change between two metals on one substrate": "an error of 0.44 eV, against a bar of 0.40 and 0.38 for predicting no change", "work of separation": "an error in a change of 1.04 J/m², against a bar of 0.45 and 0.54 for predicting no change"}}, "known_limit": "Against measurements of liquid metals on crystals with a gap, this method's works of separation did worse than predicting no change. They are those of ideal, clean faces, and can be many times the measured ones, above all on diamond, SiC and nitrides.", "warnings": ["Nothing tests how far the two crystals would react in time, or whether this interface could be grown. Other faces, endings or oxygen contents can give very different values."], "caution": "Some of these results are doubtful; see the notes after them.", "substrate": {"formula": "Hg3S2Cl2", "space_group": "I2_13", "lattice_lengths_A": [8.973, 8.973, 8.973], "face": "(100)", "cells_in_the_ending": 1, "outer_planes_before_relaxing": "Hg, Hg₂S₂ at 0.4 Å, S₂ at 0.6 Å, Hg at 1.0 Å", "on_the_relaxed_bare_face": "each element's outermost atom lies at a depth of 0.0 Å for S, 0.0 Å for Hg and 2.2 Å for Cl", "hse06_gap_eV": 3.08, "r2scan_rvv10_gap_without_spin_orbit_coupling_eV": 2.38, "spin_orbit_coupling_included": true, "bare_ionisation_energy_eV": 6.92, "bare_electron_affinity_eV": 3.84}, "film": {"formula": "Pt", "space_group": "Fm-3m", "lattice_lengths_A": [3.935, 3.935, 3.935], "face": "(100)", "cells_in_the_ending": 1, "outer_planes_before_relaxing": "Pt, Pt at 2.0 Å", "note": "The lattice lengths are the unstrained crystal's, and the bare levels the strained film's.", "bare_work_function_eV": 5.8}, "fit": "10 cells of Pt(100) on 1 of Hg₃S₂Cl₂(100), with [021] along [001], in 80.5 Å² and 130 atoms; the film is strained by +2.0% and +2.0% in the plane and −3.3% along its normal", "values": {"electron_barrier_eV": 0.85, "hole_barrier_eV": 2.23, "work_of_separation_J_per_m2": 2.15, "shortest_distance_across_A": 2.26, "interface_dipole_eV": 1.11}, "standard_errors": {}, "definitions": {"electron_barrier_eV": "The substrate's conduction edge less the Fermi level.", "hole_barrier_eV": "The Fermi level less the substrate's valence edge.", "work_of_separation_J_per_m2": "The energy to part the interface into two relaxed slabs, with the film still strained.", "shortest_distance_across_A": "The shortest distance between an atom of the substrate and one of the film.", "interface_dipole_eV": "How far joining raises the film's levels against the substrate's, from where a common vacuum level puts them."}, "search": ["the learned potential PET-MAD, with D3's dispersion, relaxed 32 placings of 2 pairs of endings, and has a work of separation of 2.02 J/m² for this one", "Hg₃S₂Cl₂ ends, before relaxing and in one cell of its face, in Hg, Hg₂S₂ at 0.4 Å, S₂ at 0.6 Å, Hg at 1.0 Å"], "other_endings": ["in the same DFT with Hg₃S₂Cl₂ ending in Hg₂Cl₄, Hg at 1.9 Å, Hg₂S₂ at 2.3 Å, S₂ at 2.5 Å, which ranks 0.64 J/m² behind: electron barrier 0.52 eV, hole barrier 2.56 eV, dipole +0.65 eV and work of separation 1.50 J/m², with a bare ionisation energy of 7.71 eV for Hg₃S₂Cl₂ and Pt–Cl nearest across (its joined cell's furthest atom, of Cl, moved 1.30 Å; less sure, for a rearranged joined cell and a rearranged bare slab)"], "bonding": "shortest distance across 2.26 Å (Pt–S, the film's atom first); contacts within 1.17 times their covalent radii and 0.7 Å of both atoms' shortest: Pt–S 14.9 per nm² at 2.26–2.56 Å, Pt–Hg 12.4 per nm² at 2.62–3.05 Å", "structure": {"cell_A": [[8.973, 0.0, 0.0], [0.0, 8.973, 0.0], [0.0, 0.0, 46.08]], "symbols": "Cl Cl Hg Hg Cl Cl Hg S S Hg Hg S S Hg Cl Cl Hg Hg Cl Cl Hg S S Hg Hg S S Hg Cl Cl Hg Hg Cl Cl Hg S S Hg Hg S S Hg Cl Cl Hg Hg Cl Cl Hg S S Hg Hg S S Hg Cl Cl Hg Hg Cl Cl Hg S S Hg Hg S S Hg Pt Pt Pt Pt Pt Pt Pt Pt Pt Pt Pt Pt Pt Pt Pt Pt Pt Pt Pt Pt Pt Pt Pt Pt Pt Pt Pt Pt Pt Pt Pt Pt Pt Pt Pt Pt Pt Pt Pt Pt Pt Pt Pt Pt Pt Pt Pt Pt Pt Pt Pt Pt Pt Pt Pt Pt Pt Pt Pt Pt", "substrate_atoms": 70, "positions_from_the_learned_potential_A": [[2.18, 2.17, 6.87], [2.66, 6.21, 7.08], [0.35, 6.1, 7.67], [3.85, 3.18, 8.18], [7.03, 6.64, 7.24], [6.43, 2.48, 7.55], [6.71, 0.14, 8.95], [4.3, 0.09, 9.35], [0.14, 8.86, 9.31], [4.12, 6.69, 9.62], [0.51, 2.28, 9.37], [4.5, 4.39, 10.14], [0.29, 4.6, 9.83], [6.9, 4.44, 10.01], [6.64, 6.92, 11.66], [6.87, 2.02, 11.63], [4.47, 0.48, 11.76], [8.97, 8.52, 11.74], [2.14, 2.14, 11.86], [2.35, 6.84, 11.86], [2.24, 4.49, 13.51], [8.81, 4.65, 13.83], [4.65, 4.33, 13.83], [8.49, 2.24, 13.99], [4.97, 6.73, 13.99], [8.81, 8.81, 14.15], [4.65, 0.16, 14.15], [2.24, 0.0, 14.48], [2.14, 2.35, 16.13], [2.35, 6.62, 16.13], [0.0, 4.97, 16.24], [4.49, 4.0, 16.24], [6.62, 6.62, 16.34], [6.84, 2.35, 16.34], [6.73, 0.0, 18.0], [4.33, 0.16, 18.32], [0.16, 8.81, 18.32], [4.0, 6.73, 18.48], [0.48, 2.24, 18.48], [4.33, 4.33, 18.64], [0.16, 4.65, 18.64], [6.73, 4.49, 18.96], [6.62, 6.84, 20.62], [6.84, 2.14, 20.62], [4.49, 0.48, 20.72], [0.0, 8.49, 20.72], [2.14, 2.14, 20.83], [2.35, 6.84, 20.83], [2.24, 4.49, 22.48], [8.81, 4.65, 22.81], [4.65, 4.33, 22.81], [8.49, 2.24, 22.97], [4.97, 6.73, 22.97], [8.79, 8.81, 23.13], [4.57, 0.15, 23.11], [2.21, 8.89, 23.34], [2.2, 2.45, 25.24], [2.2, 6.61, 25.2], [8.52, 4.85, 25.25], [4.74, 4.06, 25.31], [6.14, 6.88, 25.53], [6.6, 1.9, 25.12], [7.13, 1.18, 27.44], [4.57, 0.38, 27.91], [0.42, 8.01, 28.45], [3.78, 7.01, 27.17], [1.73, 2.04, 27.59], [4.62, 4.61, 27.82], [1.42, 5.09, 28.51], [7.62, 4.28, 27.61], [0.51, 7.86, 39.21], [1.41, 0.68, 37.36], [0.51, 7.86, 35.47], [1.4, 0.69, 33.58], [0.51, 7.87, 31.74], [1.41, 0.66, 29.8], [1.41, 5.17, 39.21], [2.3, 6.96, 37.36], [1.4, 5.17, 35.47], [2.32, 6.95, 33.58], [1.47, 5.14, 31.71], [2.34, 6.95, 29.66], [2.3, 2.48, 39.21], [3.2, 4.27, 37.36], [2.3, 2.48, 35.47], [3.23, 4.27, 33.57], [2.31, 2.44, 31.66], [3.19, 4.13, 29.61], [6.79, 6.96, 39.21], [7.69, 8.76, 37.36], [6.79, 6.96, 35.47], [7.66, 8.75, 33.57], [6.77, 6.94, 31.59], [7.62, 8.8, 29.7], [7.69, 4.27, 39.21], [8.58, 6.07, 37.36], [7.69, 4.27, 35.47], [8.57, 6.06, 33.56], [7.69, 4.33, 31.64], [8.61, 6.13, 29.68], [8.58, 1.58, 39.21], [0.51, 3.37, 37.36], [8.58, 1.58, 35.47], [0.51, 3.39, 33.58], [8.59, 1.63, 31.69], [0.45, 3.33, 29.71], [4.1, 6.07, 39.21], [5.0, 7.86, 37.36], [4.1, 6.07, 35.47], [5.01, 7.86, 33.56], [4.11, 6.08, 31.58], [5.06, 7.83, 29.62], [5.0, 3.38, 39.21], [5.89, 5.17, 37.36], [4.99, 3.37, 35.47], [5.88, 5.17, 33.55], [4.95, 3.39, 31.63], [5.98, 5.21, 29.62], [5.89, 0.68, 39.21], [6.79, 2.48, 37.36], [5.89, 0.68, 35.47], [6.78, 2.48, 33.56], [5.92, 0.66, 31.64], [6.77, 2.53, 29.79], [3.2, 8.76, 39.21], [4.1, 1.58, 37.36], [3.2, 8.76, 35.47], [4.1, 1.58, 33.57], [3.21, 8.7, 31.67], [4.08, 1.61, 29.75]], "relaxed_positions_A": [[2.18, 2.17, 6.87], [2.66, 6.21, 7.08], [0.35, 6.1, 7.67], [3.85, 3.18, 8.18], [7.03, 6.64, 7.24], [6.43, 2.48, 7.55], [6.71, 0.14, 8.95], [4.3, 0.09, 9.35], [0.14, 8.86, 9.31], [4.12, 6.69, 9.62], [0.51, 2.28, 9.37], [4.5, 4.39, 10.14], [0.29, 4.6, 9.83], [6.9, 4.44, 10.01], [6.64, 6.92, 11.66], [6.87, 2.02, 11.63], [4.47, 0.48, 11.76], [8.97, 8.52, 11.74], [2.14, 2.14, 11.86], [2.35, 6.84, 11.86], [2.24, 4.49, 13.51], [8.81, 4.65, 13.83], [4.65, 4.33, 13.83], [8.49, 2.24, 13.99], [4.97, 6.73, 13.99], [8.81, 8.81, 14.15], [4.65, 0.16, 14.15], [2.24, 0.0, 14.48], [2.14, 2.35, 16.13], [2.35, 6.62, 16.13], [0.0, 4.97, 16.24], [4.49, 4.0, 16.24], [6.62, 6.62, 16.34], [6.84, 2.35, 16.34], [6.73, 0.0, 18.0], [4.33, 0.16, 18.32], [0.16, 8.81, 18.32], [4.0, 6.73, 18.48], [0.48, 2.24, 18.48], [4.33, 4.33, 18.64], [0.16, 4.65, 18.64], [6.73, 4.49, 18.96], [6.62, 6.84, 20.62], [6.84, 2.14, 20.62], [4.49, 0.48, 20.72], [0.0, 8.49, 20.72], [2.14, 2.14, 20.83], [2.35, 6.84, 20.83], [2.24, 4.49, 22.48], [8.81, 4.65, 22.81], [4.65, 4.33, 22.81], [8.49, 2.24, 22.97], [4.97, 6.73, 22.97], [8.79, 8.81, 23.12], [4.57, 0.16, 23.1], [2.2, 8.91, 23.33], [2.22, 2.44, 25.25], [2.18, 6.62, 25.15], [8.53, 4.83, 25.29], [4.78, 4.08, 25.32], [6.14, 6.88, 25.48], [6.59, 1.86, 25.08], [7.09, 1.15, 27.42], [4.56, 0.36, 27.85], [0.37, 8.03, 28.44], [3.7, 7.03, 27.17], [1.84, 2.03, 27.63], [4.58, 4.68, 27.79], [1.41, 5.1, 28.5], [7.65, 4.13, 27.63], [0.51, 7.87, 39.17], [1.4, 0.69, 37.33], [0.5, 7.86, 35.43], [1.41, 0.69, 33.57], [0.49, 7.89, 31.75], [1.41, 0.63, 29.8], [1.4, 5.17, 39.17], [2.3, 6.97, 37.33], [1.4, 5.17, 35.43], [2.31, 6.95, 33.57], [1.44, 5.14, 31.72], [2.33, 6.96, 29.69], [2.3, 2.48, 39.17], [3.2, 4.28, 37.33], [2.3, 2.48, 35.43], [3.23, 4.25, 33.55], [2.33, 2.42, 31.65], [3.18, 4.12, 29.58], [6.79, 6.97, 39.17], [7.68, 8.76, 37.33], [6.79, 6.97, 35.43], [7.66, 8.77, 33.56], [6.76, 6.95, 31.59], [7.59, 8.81, 29.69], [7.68, 4.28, 39.17], [8.58, 6.07, 37.33], [7.68, 4.28, 35.43], [8.56, 6.07, 33.55], [7.68, 4.34, 31.63], [8.63, 6.15, 29.69], [8.58, 1.59, 39.17], [0.51, 3.38, 37.33], [8.58, 1.58, 35.43], [0.51, 3.39, 33.57], [8.58, 1.65, 31.68], [0.46, 3.32, 29.73], [4.1, 6.07, 39.17], [4.99, 7.86, 37.33], [4.09, 6.07, 35.43], [5.0, 7.86, 33.55], [4.11, 6.06, 31.57], [5.05, 7.81, 29.56], [4.99, 3.38, 39.17], [5.89, 5.17, 37.33], [4.99, 3.38, 35.43], [5.87, 5.19, 33.54], [4.96, 3.4, 31.61], [6.0, 5.25, 29.54], [5.89, 0.69, 39.17], [6.79, 2.48, 37.33], [5.89, 0.69, 35.43], [6.77, 2.5, 33.55], [5.91, 0.68, 31.62], [6.75, 2.54, 29.76], [3.2, 8.76, 39.17], [4.1, 1.58, 37.33], [3.2, 8.76, 35.43], [4.11, 1.56, 33.55], [3.24, 8.69, 31.65], [4.11, 1.6, 29.69]], "largest_force_eV_per_A": 0.027}, "notes_on_the_results": {"warnings": ["The joined cell has rearranged, moving an atom of S in Hg₃S₂Cl₂ by 1.6 Å, and another search could end elsewhere.", "The crystals have begun to react or mix, and the values include that. These atoms have lost at least half of their shortest bonds to their own crystal, and are bonded to the other: 2 Hg of Hg₃S₂Cl₂ (from S to Pt) and 2 S of Hg₃S₂Cl₂ (from Hg to Pt)."]}, "run_times": ["structure search with the learned potential PET-MAD and D3 (130 atoms): 327 s on 16 vCPUs (AMD EPYC).", "r²SCAN+rVV10 potentials and edges of a bulk crystal in our DFT code (14 atoms): 8 s on 16 vCPUs (AMD EPYC).", "HSE06 band edges of a bulk crystal in our DFT code (14 atoms): 32 s on 16 vCPUs (AMD EPYC).", "r²SCAN+rVV10 relaxation of a slab in our DFT code, 5 runs (60 to 130 atoms): 42 to 490 s each on 16 vCPUs (AMD EPYC, Intel Xeon).", "r²SCAN+rVV10 single point of a slab in our DFT code, 5 runs (60 to 130 atoms): 80 to 432 s each on 16 vCPUs (AMD EPYC, Intel Xeon)."]}